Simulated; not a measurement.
{"property": "how strain changes a point defect's energies", "host": "α-Al2O3", "formula": "Al2O3", "defect": "F on a site of O paired with Ge on a site of Al", "symbol": "F_O–Ge_Al", "method": "Plane-wave PAW DFT, in a supercell of 190 sites with one k-point away from Γ, Gaussian smearing of 0.01 eV and no symmetry, at 0 K and without vibrations, dispersion or spin–orbit coupling. Each charge starts from its own lowest site, structure and spin, which a search of many sites, rebonded shapes and random moves had found in r²SCAN and HSE06, without strain and with an older build. HSE06 relaxed the atoms to 0.005 eV/Å without strain, and to 0.01 at each strain of the series. DD-r²SCAN and r²SCAN each moved the atoms again, without strain. Each method has its own lattice and elastic constants, and its cutoff's middle is 510 eV in HSE06, 570 eV in DD-r²SCAN and 570 eV in r²SCAN. DD-r²SCAN is a dielectric-dependent global hybrid on r²SCAN, whose 32.2% of exact exchange is the inverse of r²SCAN's optical permittivity. G₀W₀ gives only the slope of the host's gap, on r²SCAN's orbitals and lattice and among 4×4×4 k-points. Each relaxed cell was searched for lower electronic states. A strained one starts from the unstrained structure and magnetic order, so another form may come lower under strain. Dipoles come from the stress less the perfect supercell's, averaged over the defect's own symmetry. Charged formation energies have Kumagai and Oba's correction, with r²SCAN's static permittivity and its slope in the strain. Their dipoles take the band edge's own slope, in place of the program's estimated offset.", "known_error": "Against measurements, and as a share of their mean size, HSE06 missed the volumes of 12 dopants in Si, Ge, GaAs and diamond by 20% on average, the pressure shifts of 16 levels in Si, Ge, GaAs and InP by 19%, and the traceless dipoles of 6 defects in Si and diamond by 26%, with every clear sign right. Most of those levels' shifts are largely the band's own. No other host was checked, and so no oxide or nitride.", "definitions": "Strain and stress are positive in tension. The conventional cell's a lies along x and its b in the plane of x and y, and tensors are listed as xx, yy, zz, yz, xz and xy. The elastic dipole is minus the formation energy's slope in the strain, with the atoms' chemical potentials fixed. The relaxation volume is that energy's slope in the pressure, where 1 Å³ is 6.24 meV/GPa. It's the crystal's change of volume at a fixed number of sites. An atom's listed neighbours are only its nearest, and may leave out bonds that are over about a tenth longer. A charged defect's values depend on where its electrons go, and have the Fermi level tied to the valence band's top unless they name the conduction band. Where a strain splits either edge, dipoles and slopes take its mean, while the series takes the highest valence state and the lowest conduction one. Under biaxial strain the crystal is a film on the named plane with a free face, and under uniaxial stress a bar along the named direction with free sides, both by linear elasticity. Slopes are for the printed orientation under each equivalent plane or direction. The series takes at each sign the one that lowers the energy most, as if the defect could turn. Each charge is oriented and turned by itself, so the difference of two charges' printed slopes needn't be a level's. The values hold only for the printed form and its copies under the host's symmetry. Any form on an unlike site or along an unlike bond wasn't strained, though it can lie close in energy and have slopes of the other sign.", "notes": ["At the charge +2: In the search this pair lay above its separated parts at every Fermi level, so it isn't bound, and would last only while they can't move.", "By the search it can also take the charge -4 and -3, at which it wasn't strained."], "host_crystal": {"space_group": "R-3c", "a_b_c_Å": {"HSE06": [4.753, 4.753, 12.98], "DD-r²SCAN": [4.719, 4.719, 12.89], "r²SCAN": [4.759, 4.759, 12.996]}, "volume_per_atom_Å3": {"HSE06": 8.46, "DD-r²SCAN": 8.29, "r²SCAN": 8.5}, "bulk_modulus_GPa": {"HSE06": 258, "DD-r²SCAN": 277, "r²SCAN": 255}, "elastic_constants_in_HSE06_GPa": {"C11": 500, "C12": 166, "C13": 121, "C14": 21, "C24": -21, "C33": 503, "C44": 150, "C56": 21, "C66": 167}, "band_gap_eV": {"HSE06": 8.17, "DD-r²SCAN": 10.51, "r²SCAN": 7.15}, "gap_under_pressure_meV_per_GPa": {"HSE06": 51.3, "DD-r²SCAN": 50.2, "r²SCAN": 49.6, "G₀W₀": 56.8}, "dipole_to_add_per_unit_charge_for_the_conduction_band_in_HSE06_eV": [17.6, 17.6, 5.3, 0.0, 0.0, 0.0]}, "states": [{"charge": 2, "net_spin_μB": 0, "structure_in_HSE06": {"point_group_within_0.1_Å": "1", "in_words": "One F has 2 Al at 1.93 to 1.94 Å, 1 Al at 2.20 Å and 1 Ge at 2.24 Å, and lies 0.16 Å from a site of O, which in the perfect crystal has 4 neighbours at a mean 1.91 Å. One Ge has 5 O at 1.77 to 1.93 Å, and lies on a site of Al, which in the perfect crystal has 6 neighbours at a mean 1.91 Å.", "nearest_atoms_Å": ["F -0.86 0.00 -0.72", "Ge 0.86 0.00 0.72", "O 2.45 -0.08 1.49", "O -0.01 1.43 1.42", "O -0.15 -1.34 1.42", "O 1.44 -1.20 -0.67", "Al -1.74 -1.46 0.22", "Al -1.72 1.48 -1.62", "O 1.40 1.23 -0.68", "Al 0.82 0.02 -2.14"]}, "Bader_charges_and_volumes_in_HSE06": "F -0.92 e and 10.4 Å³; Ge +2.58 e and 6.1 Å³; the perfect host's Al +2.59 e and 3.1 Å³; the perfect host's O -1.72 e and 12.0 Å³", "elastic_dipole_eV": {"HSE06": [4.1, -0.7, 17.4, -1.2, 0.9, -0.4], "DD-r²SCAN": [3.7, -1.2, 17.4, -1.2, 1.0, -0.4], "r²SCAN": [4.3, -0.5, 17.8, -1.2, 0.9, -0.4]}, "relaxation_volume_Å3": {"HSE06": 4.6, "DD-r²SCAN": 4.0, "r²SCAN": 4.7}, "relaxation_volume_with_the_Fermi_level_at_the_conduction_band_Å3": {"HSE06": 21.0, "DD-r²SCAN": 20.1, "r²SCAN": 20.6}, "slopes_of_the_formation_energy": {"meV_per_%_of_biaxial_strain": {"(0 0 1)": {"HSE06": 49, "DD-r²SCAN": 59, "r²SCAN": 46}}, "meV_per_%_of_strain_under_uniaxial_stress": {"[1 0 0]": {"HSE06": -16, "DD-r²SCAN": -14, "r²SCAN": -17}, "[0 1 0]": {"HSE06": 28, "DD-r²SCAN": 32, "r²SCAN": 27}, "[1 1 0]": {"HSE06": 40, "DD-r²SCAN": 44, "r²SCAN": 38}}}}, {"charge": 0, "net_spin_μB": 0, "structure_in_HSE06": {"point_group_within_0.1_Å": "1", "in_words": "One Ge has 3 O at 1.96 to 2.05 Å, 2 O at 2.30 to 2.34 Å and 1 F at 2.33 Å, and lies 0.24 Å from a site of Al, which in the perfect crystal has 6 neighbours at a mean 1.91 Å. One F has 2 Al at 1.79 to 1.90 Å and 1 Al at 2.08 Å, and lies 0.48 Å from a site of O, which in the perfect crystal has 4 neighbours at a mean 1.91 Å.", "nearest_atoms_Å": ["Ge 0.57 0.95 -0.36", "F -0.57 -0.95 0.36", "Al 0.59 -2.02 1.20", "Al -1.94 -0.57 1.64", "O 2.42 0.80 0.27", "O -0.29 2.60 0.29", "O 1.23 2.16 -1.88", "Al -1.92 -0.49 -1.16", "O 1.33 -0.45 -2.02", "O -1.05 0.82 -2.04"]}, "Bader_charges_and_volumes_in_HSE06": "Ge +1.43 e and 11.2 Å³; F -0.96 e and 9.6 Å³", "elastic_dipole_eV": {"HSE06": [20.1, 22.2, 14.4, -1.0, 1.6, 1.4], "DD-r²SCAN": [20.6, 23.3, 14.5, -0.9, 1.6, 2.0], "r²SCAN": [19.9, 22.0, 14.1, -1.0, 1.6, 1.5]}, "relaxation_volume_Å3": {"HSE06": 11.6, "DD-r²SCAN": 11.2, "r²SCAN": 11.6}, "slopes_of_the_formation_energy": {"meV_per_%_of_biaxial_strain": {"(0 0 1)": {"HSE06": -353, "DD-r²SCAN": -369, "r²SCAN": -352}}, "meV_per_%_of_strain_under_uniaxial_stress": {"[1 0 0]": {"HSE06": -112, "DD-r²SCAN": -114, "r²SCAN": -112}, "[0 1 0]": {"HSE06": -117, "DD-r²SCAN": -119, "r²SCAN": -116}, "[1 1 0]": {"HSE06": -142, "DD-r²SCAN": -158, "r²SCAN": -144}}}}], "levels": [{"transition": "(+2/0)", "notes": ["These charges' lowest forms are different centres, on unlike sites, along unlike axes or with their parts exchanged. So this level and its shifts hold only if the defect can move from one to the other."], "above_the_valence_band_eV": {"HSE06": 4.65, "DD-r²SCAN": 5.94, "r²SCAN": 3.8}, "growth_of_its_distance_from_the_valence_band_meV_per_GPa": {"HSE06": 22, "DD-r²SCAN": 22, "r²SCAN": 21}, "growth_of_its_distance_from_the_conduction_band_meV_per_GPa": {"HSE06": 29, "DD-r²SCAN": 28, "r²SCAN": 28}}], "agreement_of_the_methods": "Each of the defect's volumes and slopes has 3 methods. Of the 13 that aren't close to zero, they agree on every sign, and their range is a median 5% of the largest size. They agree on the order of the charges' volumes.", "series_in_HSE06": {"hydrostatic_pressure": {"volume_change_%": [-1.5, 0.0, 1.5], "pressure_GPa": [3.99, 0.0, -3.74], "band_gap_eV": [8.369, 8.17, 7.973], "charge_+2": {"change_in_formation_energy_meV": [112, 0, -111], "the_same_at_the_conduction_band_meV": [510, 0, -505], "mean_distance_from_F_to_its_2_nearest_Al_Å": [1.925, 1.934, 1.944], "mean_distance_from_Ge_to_its_5_nearest_O_Å": [1.845, 1.852, 1.858]}, "charge_0": {"change_in_formation_energy_meV": [282, 0, -280], "mean_distance_from_Ge_to_its_3_nearest_O_Å": [1.985, 1.993, 2.001], "mean_distance_from_F_to_its_2_nearest_Al_Å": [1.841, 1.845, 1.848]}, "(+2/0)_between_different_centres_above_the_valence_band_eV": [4.731, 4.646, 4.561]}, "biaxial_strain_on_(0 0 1)": {"strain_%": [-2.0, -1.0, 0.0, 1.0, 2.0], "stress_GPa": [-13.01, -6.29, 0.0, 5.88, 11.37], "volume_change_per_unit_strain": 1.52, "band_gap_eV": [8.594, 8.408, 8.17, 7.843, 7.519], "rise_of_the_valence_top_beyond_its_mean_slope_meV": [222, 88, 0, -2, -6], "charge_+2": {"change_in_formation_energy_meV": [343, 125, 0, 45, 81], "the_same_at_the_conduction_band_meV": [1191, 601, 0, -609, -1221], "mean_distance_from_F_to_its_2_nearest_Al_Å": [1.916, 1.925, 1.934, 1.944, 1.953], "mean_distance_from_Ge_to_its_5_nearest_O_Å": [1.837, 1.845, 1.852, 1.859, 1.866]}, "charge_0": {"change_in_formation_energy_meV": [694, 351, 0, -354, -708], "mean_distance_from_Ge_to_its_3_nearest_O_Å": [1.967, 1.981, 1.993, 2.005, 2.016], "mean_distance_from_F_to_its_2_nearest_Al_Å": [1.803, 1.826, 1.845, 1.862, 1.879]}, "(+2/0)_between_different_centres_above_the_valence_band_eV": [4.821, 4.759, 4.646, 4.447, 4.251]}, "uniaxial_stress_along_[1 0 0]_unless_another_is_named": {"strain_%": [-1.0, 0.0, 1.0], "stress_GPa": [-4.3, 0.0, 4.23], "volume_change_per_unit_strain": 0.53, "band_gap_eV": [8.242, 8.17, 8.053], "rise_of_the_valence_top_beyond_its_mean_slope_meV": [40, 0, 0], "charge_+2": {"direction": ["[1 1 0]", null, "[1 0 0]"], "change_in_formation_energy_meV": [40, 0, -19], "the_same_at_the_conduction_band_meV": [184, 0, -253], "mean_distance_from_F_to_its_2_nearest_Al_Å": [1.926, 1.934, 1.926], "mean_distance_from_Ge_to_its_5_nearest_O_Å": [1.848, 1.852, 1.853]}, "charge_0": {"direction": ["[1 0 0]", null, "[1 1 0]"], "change_in_formation_energy_meV": [107, 0, -143], "mean_distance_from_Ge_to_its_3_nearest_O_Å": [1.984, 1.993, 1.992], "mean_distance_from_F_to_its_2_nearest_Al_Å": [1.837, 1.845, 1.851]}, "(+2/0)_between_different_centres_above_the_valence_band_eV": [4.679, 4.646, 4.584]}}, "run_times": ["HSE06 relaxation and search for lower states of the perfect supercell, in the DFT code (190 atoms): 35 s on one H200.", "HSE06 relaxation and search for lower states, in the DFT code, 2 runs (190 atoms): 26 to 27 s each on one H100.", "HSE06 relaxations and searches for lower states under strain of the perfect supercell, in the DFT code (190 atoms): 43 s on one H100.", "HSE06 relaxations and searches for lower states under strain of the perfect supercell, in the DFT code, 3 runs (190 atoms): 38 to 74 s each on one H200.", "HSE06 relaxations and searches for lower states under strain, in the DFT code, 2 runs (190 atoms): 153 to 161 s each on one H100.", "DD-r²SCAN relaxation and search for lower states of the perfect supercell, in the DFT code (190 atoms): 36 s on one H200.", "DD-r²SCAN relaxation and search for lower states, in the DFT code, 2 runs (190 atoms): 35 to 37 s each on one H100.", "r²SCAN relaxation and search for lower states of the perfect supercell, in the DFT code (190 atoms): 118 s on 8 vCPUs (AMD EPYC).", "r²SCAN relaxation and search for lower states, in the DFT code, 2 runs (190 atoms): 148 to 308 s each on 8 vCPUs (AMD EPYC 9755)."]}